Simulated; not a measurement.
{"formula": "CmBN2", "space_group": "R-3c", "property": "magnetic ground state among collinear orders", "method": {"name": "r²SCAN", "program": "dft", "known_error": "On compounds of Ce, Yb and the actinides in our tests, it told rightly whether a magnet has a net moment or is an antiferromagnet in 29 of 41, and gave moments to 30 of 43 that have no magnetic order."}, "notes": ["The moments are spins alone, and a site's is that within a sphere whose radius is about 0.4 of its atom's shortest bond.", "The values with spin–orbit coupling rest on a further run, with no atom moved and the spins started along c. All the others leave it out.", "Nearly all the compounds of Cm from which the hull is built are copies of like elements' compounds, so a missing competing phase is likelier than usual.", "The gap in r²SCAN is typically 20 to 30% too narrow, by our tests.", "With spin–orbit coupling a gap in r²SCAN is usually too narrow, so it needn't be nearer the real one than the gap without."], "caution": "Some of these results are doubtful; see the notes after them.", "values": {"magnetic_order": "antiferromagnetic", "kind_of_order_is_decided_in_this_method": true, "net_moment_μB_per_formula_unit": 0.0, "site_moments_μB": {"Cm": [6.47, -6.47]}, "with_spin_orbit": {"sizes_of_spin_moments_μB": {"Cm": 6.29}}, "without_it_on_the_same_k_points": {"sizes_of_spin_moments_μB": {"Cm": 6.47}}, "list_of_orders": [{"order": "the ground state's order (spins opposed in all of the Cm–Cm pairs at 3.39 Å, half at 3.59 Å, all at 4.99 Å and none at 5.20 Å)", "energy_meV_per_magnetic_atom": -30}, {"order": "spins opposed in all of the Cm–Cm pairs at 3.39 Å, half at 3.59 Å, 1/3 at 4.99 Å and none at 5.20 Å", "energy_meV_per_magnetic_atom": -29}, {"order": "spins opposed in 2/3 of the Cm–Cm pairs at 3.39 Å, 1/3 at 3.59 Å, 2/3 at 4.99 Å and 2/3 at 5.20 Å", "energy_meV_per_magnetic_atom": -26}, {"order": "spins opposed in 2/3 of the Cm–Cm pairs at 3.39 Å, all at 3.59 Å, 2/3 at 4.99 Å and 2/3 at 5.20 Å", "energy_meV_per_magnetic_atom": -25}, {"order": "parallel spins", "energy_meV_per_magnetic_atom": 0}]}, "structure": {"cell": {"a": 12.05, "c": 6.826}, "sites": [["Cm", "18e", 0.4538, 0, 0.25], ["B", "18e", 0.1199, 0, 0.25], ["N", "18e", 0.2419, 0, 0.25], ["N", "18e", 0.8771, 0, 0.25]], "relaxed_in": "r²SCAN", "starting_structure": "a guess, made by putting other elements into another crystal's structure, with its cell estimated from like compounds, by learned potentials and a fit to DFT's volumes"}, "ground_state": {"method": "r²SCAN", "program": "dft", "energy_above_hull_meV_per_atom": 0}, "notes_on_the_results": {"notes": ["By their coarse meshes of k-points, the list's energies can be several meV off.", "Spins are opposed in all of the Cm–Cm pairs at 3.39 Å and in half at 3.59 Å. The spins form (001) layers 1.1 Å apart, two up and two down. The pairs that N bridges at over 140° are Cm–N–Cm at 4.99 Å (172°), all opposed; and Cm–N–Cm at 5.20 Å (164°), all parallel.", "This is the lowest state found from 14 collinear starts. The list's distances and energies, per Cm, are from rougher runs with fewer k-points, on the structure relaxed from parallel spins. With the full k-points, and relaxed only where that promised a gain, this state lies 30 meV per Cm below parallel spins. Relaxing this order promised next to no gain, so its structure is the one to which the parallel start relaxed. The list leaves out further states, from −24 up.", "The ground state's band edges weren't searched for again with spin–orbit coupling, so its gap with that may be too wide."]}}